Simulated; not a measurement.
{"material": "P4/mmm TiAl(110) on P4₂/mnm MgSb₂O₆(100)", "family": "metals on semiconductors and insulators", "design": {"substrate": "MgSb2O6", "film": "TiAl", "fit": 1}, "method": "One abrupt interface between two stoichiometric slabs in vacuum, at 0 K, with the film strained to the substrate. Indices are on the axes of each space group's standard setting. Each crystal was relaxed beforehand in r²SCAN+rVV10 in VASP. The learned potential PET-MAD ranked its faces and endings, and with D3 chose the arrangement, and but for magnetic metals and some other magnets set the film's thinning and inner displacements and each slab's far face, which DFT holds as they are. r²SCAN+rVV10 in our DFT code (PAW, 480 eV, dipole correction) relaxed up to 6 Å on each side of the interface, and the same atoms of each slab alone, for up to three pairs of endings. The values are those of the pair with the highest work of separation less the cost of its two cuts, which is the potential's less what the bare slabs gain in DFT. Band edges are those of the unstrained bulk crystals in HSE06, plus any spin–orbit shift from r²SCAN in VASP, lined up by the atoms' potentials in each slab's middle, and followed to the interface along any field there.", "check_against_measurements": {"summary": "The barriers were compared with published measurements on 249 pairs, whatever face was measured and with a pair's two barriers related by its measured gap, and were 0.45 eV off for electrons and 0.53 for holes (root mean square), with the largest misses on wide gaps. Their differences between two substrates under one metal beat predicting none, though for electrons only narrowly without the gaps of over 5 eV, but those between two metals on one substrate didn't: they were 0.44 eV off against 0.38, though 70% of those measured at 0.2 eV or more had the right sign. The works were compared with those of 62 pairs, mostly from liquid drops on ceramics or glass and then raised by 28% (the median by which the solid metals' calculated surface energies exceed their liquids' measured surface tensions), and were 0.76 J/m² too high on average, most of all on nitrides, SiC and diamond, and their differences were worse than predicting none (1.04 against 0.54 J/m²). The dipole is unchecked. Where two metals' barriers were calculated to differ by 0.65 eV or more, the measured difference was typically a third of that, so a ranking of metals is the calculation's, and may not hold in real contacts. The 25 electron barriers that were calculated at 0.6 eV or less, with 1.5 eV or more for holes, were 0.5 eV too low on average. About a fifth of the library was added after this comparison: most of its magnets, ordered alloys and semimetals, every crystal of over 24 atoms, and those with Pr, Nd or a noble gas. Eleven electron barriers with those metals, seven of them Cr's, were then 0.77 eV off, or 0.43 without Cr on BN, which was 2.2 eV too low. Three more were stopped unfinished.", "properties": {"electron barrier": {"bar": "missed, with an error in a change of substrate of 0.63 eV, against a bar of 0.40 and 1.31 for predicting no change", "least_change_taken_as_resolved": "0.65 eV"}, "hole barrier": {"bar": "missed, with an error in a change of substrate of 0.80 eV, against a bar of 0.40 and 1.71 for predicting no change", "least_change_taken_as_resolved": "0.8 eV"}}, "failed": {"a barrier's change between two metals on one substrate": "an error of 0.44 eV, against a bar of 0.40 and 0.38 for predicting no change", "work of separation": "an error in a change of 1.04 J/m², against a bar of 0.45 and 0.54 for predicting no change"}}, "known_limit": "Against measurements of liquid metals on crystals with a gap, this method's works of separation did worse than predicting no change. They are those of ideal, clean faces, and can be many times the measured ones, above all on diamond, SiC and nitrides.", "warnings": ["Nothing tests how far the two crystals would react in time, or whether this interface could be grown. Other faces, endings or oxygen contents can give very different values."], "caution": "Some of these results are doubtful; see the notes after them.", "substrate": {"formula": "MgSb2O6", "space_group": "P4_2/mnm", "lattice_lengths_A": [4.65, 4.65, 9.254], "face": "(100)", "cells_in_the_ending": 1, "outer_planes_before_relaxing": "O₃, MgSb₂ at 0.9 Å, O₃ at 1.8 Å, O₃ at 2.3 Å", "on_the_relaxed_bare_face": "each element's outermost atom lies at a depth of 0.0 Å for O, 1.0 Å for Mg and 1.1 Å for Sb", "hse06_gap_eV": 3.27, "r2scan_rvv10_gap_without_spin_orbit_coupling_eV": 2.16, "spin_orbit_coupling_included": true, "bare_ionisation_energy_eV": 9.53, "bare_electron_affinity_eV": 6.26}, "film": {"formula": "TiAl", "space_group": "P4/mmm", "lattice_lengths_A": [2.806, 2.806, 4.061], "face": "(110)", "cells_in_the_ending": 1, "outer_planes_before_relaxing": "TiAl, TiAl at 2.0 Å", "on_the_relaxed_bare_face": "each element's outermost atom lies at a depth of 0.0 Å for Al and 0.0 Å for Ti", "note": "The lattice lengths are the unstrained crystal's, and the bare levels the strained film's.", "bare_work_function_eV": 4.01}, "fit": "5 cells of TiAl(110) on 2 of MgSb₂O₆(100), with [2-21] along [001], in 86.1 Å² and 204 atoms; the film is strained by +4.4% and +2.3% in the plane and −3.1% along its normal", "values": {"electron_barrier_eV": -0.21, "hole_barrier_eV": 3.48, "work_of_separation_J_per_m2": 3.69, "shortest_distance_across_A": 1.82, "interface_dipole_eV": -2.03}, "standard_errors": {"electron_barrier_eV": 0.21, "hole_barrier_eV": 0.21, "interface_dipole_eV": 0.21}, "definitions": {"electron_barrier_eV": "The substrate's conduction edge less the Fermi level.", "hole_barrier_eV": "The Fermi level less the substrate's valence edge.", "work_of_separation_J_per_m2": "The energy to part the interface into two relaxed slabs, with the film still strained.", "shortest_distance_across_A": "The shortest distance between an atom of the substrate and one of the film.", "interface_dipole_eV": "How far joining raises the film's levels against the substrate's, from where a common vacuum level puts them.", "standard_errors": "Rough allowances for tied endings, a field in a slab, charge in r²SCAN's bands or a semimetal's gap on the k-mesh. They aren't statistical, and leave out the method's own error."}, "search": ["the learned potential PET-MAD, with D3's dispersion, relaxed 32 placings, and has a work of separation of 3.87 J/m² for this one", "MgSb₂O₆ ends, before relaxing and in one cell of its face, in O₃, MgSb₂ at 0.9 Å, O₃ at 1.8 Å, O₃ at 2.3 Å", "TiAl ends, before relaxing and in one cell of its face, in TiAl, TiAl at 2.0 Å", "TiAl's (110) is (100) on the fcc-like axes that are often used for it"], "other_endings": [], "bonding": "shortest distance across 1.82 Å (Al–O, the film's atom first); contacts within 1.17 times their covalent radii and 0.7 Å of both atoms' shortest: Al–O 7.0 per nm² at 1.82–1.90 Å, Ti–O 10.5 per nm² at 1.85–2.36 Å, Ti–Sb 1.2 per nm² at 2.74 Å", "structure": {"cell_A": [[0.0, 9.254, 0.0], [-9.301, 0.0, 0.0], [0.0, 0.0, 43.2]], "symbols": "O O O Mg Sb Sb O O O O O O Mg Sb Sb O O O O O O Mg Sb Sb O O O O O O Mg Sb Sb O O O O O O Mg Sb Sb O O O O O O Mg Sb Sb O O O O O O Mg Sb Sb O O O O O O Mg Sb Sb O O O O O O Mg Sb Sb O O O O O O Mg Sb Sb O O O O O O Mg Sb Sb O O O O O O Mg Sb Sb O O O O O O Mg Sb Sb O O O O O O Mg Sb Sb O O O O O O Mg Sb Sb O O O O O O Mg Sb Sb O O O Ti Al Ti Al Ti Al Ti Al Ti Al Ti Al Ti Al Ti Al Ti Al Ti Al Ti Al Ti Al Ti Al Ti Al Ti Al Ti Al Ti Al Ti Al Ti Al Ti Al Ti Al Ti Al Ti Al Ti Al Ti Al Ti Al Ti Al Ti Al Ti Al Ti Al", "substrate_atoms": 144, "positions_from_the_learned_potential_A": [[-1.73, 6.29, 6.75], [-1.73, 2.96, 6.75], [-1.51, 9.25, 6.88], [-2.28, 4.63, 7.73], [-2.24, 1.56, 7.86], [-2.24, 7.7, 7.86], [-3.34, 9.25, 8.59], [-3.38, 3.02, 8.7], [-3.38, 6.24, 8.7], [-0.97, 7.7, 9.34], [-0.97, 1.56, 9.34], [-0.95, 4.63, 9.3], [-4.63, 0.0, 10.22], [-4.67, 6.17, 10.19], [-4.66, 3.08, 10.19], [-3.76, 4.63, 11.06], [-3.71, 1.59, 11.1], [-3.71, 7.67, 11.1], [-1.39, 6.21, 11.62], [-1.39, 3.04, 11.62], [-1.43, 0.0, 11.65], [-2.33, 4.63, 12.53], [-2.33, 1.55, 12.53], [-2.33, 7.7, 12.53], [-3.21, 0.0, 13.42], [-3.25, 3.04, 13.45], [-3.25, 6.21, 13.45], [-0.92, 7.67, 13.94], [-0.92, 1.59, 13.94], [-0.89, 4.63, 13.97], [-4.65, 0.0, 14.86], [-4.65, 6.18, 14.86], [-4.65, 3.08, 14.86], [-3.76, 4.63, 15.74], [-3.73, 1.59, 15.78], [-3.73, 7.67, 15.78], [-1.4, 6.21, 16.26], [-1.4, 3.04, 16.26], [-1.44, 0.0, 16.29], [-2.33, 4.63, 17.18], [-2.33, 1.55, 17.18], [-2.33, 7.7, 17.18], [-3.21, 0.0, 18.07], [-3.25, 3.04, 18.1], [-3.25, 6.21, 18.1], [-0.92, 7.67, 18.59], [-0.92, 1.59, 18.59], [-0.89, 4.63, 18.62], [-4.65, 0.0, 19.51], [-4.65, 6.18, 19.51], [-4.65, 3.08, 19.51], [-3.79, 4.63, 20.44], [-3.76, 1.59, 20.51], [-3.75, 7.68, 20.48], [-1.38, 6.23, 20.96], [-1.41, 3.04, 20.95], [-1.41, 0.01, 21.01], [-2.33, 4.63, 21.81], [-2.32, 1.56, 21.86], [-2.31, 7.71, 21.83], [-3.16, 9.24, 22.82], [-3.21, 3.01, 22.92], [-3.21, 6.23, 22.79], [-0.98, 7.7, 23.42], [-0.93, 1.57, 23.33], [-0.84, 4.62, 23.17], [-4.6, 0.01, 24.14], [-4.69, 6.17, 24.11], [-4.74, 3.08, 24.17], [-2.15, 5.61, 25.7], [-3.48, 1.19, 25.71], [-4.91, 8.22, 25.83], [-6.38, 6.29, 6.75], [-6.38, 2.96, 6.75], [-6.16, 9.25, 6.88], [-6.93, 4.63, 7.73], [-6.89, 1.56, 7.86], [-6.89, 7.7, 7.86], [-7.99, 9.25, 8.59], [-8.03, 3.02, 8.7], [-8.03, 6.24, 8.7], [-5.62, 7.7, 9.34], [-5.62, 1.56, 9.34], [-5.61, 4.63, 9.3], [-9.28, 0.0, 10.22], [-0.02, 6.17, 10.19], [-0.01, 3.08, 10.19], [-8.41, 4.63, 11.06], [-8.36, 1.59, 11.1], [-8.36, 7.67, 11.1], [-6.04, 6.21, 11.62], [-6.04, 3.04, 11.62], [-6.08, 0.0, 11.65], [-6.98, 4.63, 12.53], [-6.98, 1.55, 12.53], [-6.98, 7.7, 12.53], [-7.86, 0.0, 13.42], [-7.9, 3.04, 13.45], [-7.9, 6.21, 13.45], [-5.57, 7.67, 13.94], [-5.57, 1.59, 13.94], [-5.54, 4.63, 13.97], [0.0, 0.0, 14.86], [0.0, 6.18, 14.86], [0.0, 3.08, 14.86], [-8.41, 4.63, 15.74], [-8.38, 1.59, 15.78], [-8.38, 7.67, 15.78], [-6.05, 6.21, 16.26], [-6.05, 3.04, 16.26], [-6.09, 0.0, 16.29], [-6.98, 4.63, 17.18], [-6.98, 1.55, 17.18], [-6.98, 7.7, 17.18], [-7.86, 0.0, 18.07], [-7.9, 3.04, 18.1], [-7.9, 6.21, 18.1], [-5.57, 7.67, 18.59], [-5.57, 1.59, 18.59], [-5.54, 4.63, 18.62], [0.0, 0.0, 19.51], [0.0, 6.18, 19.51], [0.0, 3.08, 19.51], [-8.44, 4.63, 20.44], [-8.41, 1.59, 20.49], [-8.41, 7.67, 20.48], [-6.06, 6.21, 20.95], [-6.05, 3.04, 20.96], [-6.08, 0.0, 20.97], [-7.02, 4.62, 21.83], [-6.98, 1.54, 21.83], [-6.98, 7.7, 21.82], [-7.83, 9.25, 22.78], [-7.82, 2.99, 22.9], [-7.86, 6.25, 22.85], [-5.58, 7.71, 23.28], [-5.58, 1.51, 23.33], [-5.46, 4.62, 23.15], [-9.22, 9.24, 24.14], [-0.06, 6.13, 24.18], [-0.03, 3.1, 24.25], [-6.86, 5.1, 25.64], [-9.29, 1.23, 25.69], [-8.24, 8.14, 25.6], [-5.88, 1.01, 36.42], [-8.67, 0.09, 36.45], [-4.95, 2.87, 34.52], [-7.74, 1.94, 34.57], [-5.87, 1.01, 32.63], [-6.81, 3.79, 32.63], [-4.96, 2.85, 30.74], [-7.76, 1.94, 30.71], [-5.98, 0.98, 28.77], [-6.81, 3.75, 28.81], [-4.66, 2.72, 26.91], [-7.94, 1.82, 26.88], [-0.3, 2.86, 36.42], [-3.09, 1.94, 36.45], [-8.67, 4.72, 34.52], [-2.16, 3.79, 34.57], [-0.29, 2.86, 32.63], [-1.23, 5.64, 32.63], [-8.67, 4.71, 30.76], [-2.14, 3.81, 30.73], [-0.35, 2.94, 28.79], [-1.19, 5.67, 28.76], [-8.33, 4.72, 26.65], [-2.14, 4.09, 26.78], [-4.02, 4.72, 36.42], [-6.81, 3.79, 36.45], [-3.09, 6.57, 34.52], [-5.88, 5.64, 34.57], [-4.01, 4.72, 32.63], [-4.95, 7.49, 32.63], [-3.06, 6.58, 30.74], [-5.87, 5.62, 30.71], [-3.95, 4.72, 28.81], [-4.96, 7.48, 28.92], [-3.3, 6.61, 26.69], [-5.87, 5.52, 27.11], [-7.74, 6.57, 36.42], [-1.23, 5.64, 36.45], [-6.81, 8.42, 34.52], [-0.3, 7.5, 34.57], [-7.73, 6.57, 32.63], [-8.67, 0.09, 32.63], [-6.81, 8.42, 30.77], [-0.3, 7.5, 30.7], [-7.74, 6.55, 28.85], [-8.68, 0.1, 28.83], [-6.7, 8.27, 26.69], [-0.11, 7.57, 26.96], [-2.16, 8.42, 36.42], [-4.95, 7.5, 36.45], [-1.23, 1.02, 34.52], [-4.02, 0.09, 34.57], [-2.15, 8.42, 32.63], [-3.09, 1.94, 32.63], [-1.23, 1.02, 30.75], [-4.01, 0.08, 30.7], [-2.1, 8.43, 28.69], [-3.07, 1.95, 28.92], [-1.69, 1.34, 26.6], [-4.08, 0.06, 27.05]], "relaxed_positions_A": [[-1.73, 6.29, 6.75], [-1.73, 2.96, 6.75], [-1.51, 9.25, 6.88], [-2.28, 4.63, 7.73], [-2.24, 1.56, 7.86], [-2.24, 7.7, 7.86], [-3.34, 9.25, 8.59], [-3.38, 3.02, 8.7], [-3.38, 6.24, 8.7], [-0.97, 7.7, 9.34], [-0.97, 1.56, 9.34], [-0.95, 4.63, 9.3], [-4.63, 0.0, 10.22], [-4.67, 6.17, 10.19], [-4.66, 3.08, 10.19], [-3.76, 4.63, 11.06], [-3.71, 1.59, 11.1], [-3.71, 7.67, 11.1], [-1.39, 6.21, 11.62], [-1.39, 3.04, 11.62], [-1.43, 0.0, 11.65], [-2.33, 4.63, 12.53], [-2.33, 1.55, 12.53], [-2.33, 7.7, 12.53], [-3.21, 0.0, 13.42], [-3.25, 3.04, 13.45], [-3.25, 6.21, 13.45], [-0.92, 7.67, 13.94], [-0.92, 1.59, 13.94], [-0.89, 4.63, 13.97], [-4.65, 0.0, 14.86], [-4.65, 6.18, 14.86], [-4.65, 3.08, 14.86], [-3.76, 4.63, 15.74], [-3.73, 1.59, 15.78], [-3.73, 7.67, 15.78], [-1.4, 6.21, 16.26], [-1.4, 3.04, 16.26], [-1.44, 0.0, 16.29], [-2.33, 4.63, 17.18], [-2.33, 1.55, 17.18], [-2.33, 7.7, 17.18], [-3.21, 0.0, 18.07], [-3.25, 3.04, 18.1], [-3.25, 6.21, 18.1], [-0.92, 7.67, 18.59], [-0.92, 1.59, 18.59], [-0.89, 4.63, 18.62], [-4.65, 0.0, 19.51], [-4.65, 6.18, 19.51], [-4.65, 3.08, 19.51], [-3.76, 4.63, 20.39], [-3.72, 1.59, 20.46], [-3.72, 7.68, 20.42], [-1.38, 6.23, 20.92], [-1.41, 3.03, 20.91], [-1.42, 0.01, 20.99], [-2.33, 4.62, 21.82], [-2.32, 1.57, 21.87], [-2.31, 7.71, 21.82], [-3.19, 9.23, 22.77], [-3.27, 3.01, 22.85], [-3.26, 6.24, 22.69], [-0.99, 7.69, 23.38], [-0.98, 1.58, 23.33], [-0.87, 4.66, 23.16], [-4.58, 0.0, 24.14], [-4.68, 6.15, 24.1], [-4.77, 3.07, 24.19], [-2.01, 5.78, 25.62], [-3.49, 1.22, 25.65], [-4.71, 8.11, 25.83], [-6.38, 6.29, 6.75], [-6.38, 2.96, 6.75], [-6.16, 9.25, 6.88], [-6.93, 4.63, 7.73], [-6.89, 1.56, 7.86], [-6.89, 7.7, 7.86], [-7.99, 9.25, 8.59], [-8.03, 3.02, 8.7], [-8.03, 6.24, 8.7], [-5.62, 7.7, 9.34], [-5.62, 1.56, 9.34], [-5.61, 4.63, 9.3], [-9.28, 0.0, 10.22], [-0.02, 6.17, 10.19], [-0.01, 3.08, 10.19], [-8.41, 4.63, 11.06], [-8.36, 1.59, 11.1], [-8.36, 7.67, 11.1], [-6.04, 6.21, 11.62], [-6.04, 3.04, 11.62], [-6.08, 0.0, 11.65], [-6.98, 4.63, 12.53], [-6.98, 1.55, 12.53], [-6.98, 7.7, 12.53], [-7.86, 0.0, 13.42], [-7.9, 3.04, 13.45], [-7.9, 6.21, 13.45], [-5.57, 7.67, 13.94], [-5.57, 1.59, 13.94], [-5.54, 4.63, 13.97], [0.0, 0.0, 14.86], [0.0, 6.18, 14.86], [0.0, 3.08, 14.86], [-8.41, 4.63, 15.74], [-8.38, 1.59, 15.78], [-8.38, 7.67, 15.78], [-6.05, 6.21, 16.26], [-6.05, 3.04, 16.26], [-6.09, 0.0, 16.29], [-6.98, 4.63, 17.18], [-6.98, 1.55, 17.18], [-6.98, 7.7, 17.18], [-7.86, 0.0, 18.07], [-7.9, 3.04, 18.1], [-7.9, 6.21, 18.1], [-5.57, 7.67, 18.59], [-5.57, 1.59, 18.59], [-5.54, 4.63, 18.62], [0.0, 0.0, 19.51], [0.0, 6.18, 19.51], [0.0, 3.08, 19.51], [-8.42, 4.63, 20.4], [-8.39, 1.59, 20.43], [-8.37, 7.67, 20.42], [-6.04, 6.21, 20.93], [-6.04, 3.04, 20.93], [-6.09, 0.02, 20.96], [-7.06, 4.59, 21.86], [-7.0, 1.57, 21.86], [-6.97, 7.71, 21.81], [-7.85, 9.24, 22.74], [-7.87, 2.96, 22.88], [-7.89, 6.26, 22.77], [-5.62, 7.7, 23.3], [-5.56, 1.5, 23.3], [-5.54, 4.6, 23.2], [-9.26, 9.28, 24.07], [-0.05, 6.13, 24.15], [-0.23, 3.15, 24.48], [-6.63, 6.03, 25.69], [-9.14, 1.31, 25.64], [-8.39, 8.13, 25.49], [-5.84, 1.1, 36.4], [-8.62, 0.18, 36.43], [-4.9, 2.95, 34.5], [-7.69, 2.03, 34.56], [-5.83, 1.1, 32.61], [-6.76, 3.88, 32.61], [-4.92, 2.94, 30.69], [-7.72, 2.02, 30.68], [-5.97, 0.99, 28.73], [-6.78, 3.78, 28.75], [-4.74, 2.78, 26.91], [-7.77, 2.0, 26.77], [-0.26, 2.95, 36.4], [-3.04, 2.03, 36.43], [-8.62, 4.8, 34.5], [-2.11, 3.88, 34.56], [-0.25, 2.95, 32.61], [-1.18, 5.73, 32.61], [-8.6, 4.79, 30.71], [-2.07, 3.89, 30.7], [-0.3, 3.06, 28.71], [-1.12, 5.78, 28.71], [-8.22, 4.94, 26.67], [-2.04, 4.2, 26.63], [-3.98, 4.8, 36.4], [-6.76, 3.88, 36.43], [-3.04, 6.65, 34.5], [-5.83, 5.73, 34.56], [-3.97, 4.8, 32.61], [-4.9, 7.58, 32.61], [-3.02, 6.65, 30.74], [-5.81, 5.7, 30.66], [-3.77, 4.8, 28.78], [-4.94, 7.54, 28.87], [-3.12, 6.77, 26.72], [-5.69, 5.46, 27.15], [-7.7, 6.65, 36.4], [-1.18, 5.73, 36.43], [-6.76, 8.51, 34.5], [-0.25, 7.58, 34.56], [-7.69, 6.65, 32.61], [-8.62, 0.18, 32.61], [-6.77, 8.49, 30.77], [-0.26, 7.6, 30.68], [-7.72, 6.73, 28.8], [-8.64, 0.24, 28.79], [-6.74, 7.86, 26.39], [-0.18, 7.76, 26.93], [-2.12, 8.5, 36.4], [-4.9, 7.58, 36.43], [-1.18, 1.1, 34.5], [-3.97, 0.18, 34.56], [-2.11, 8.5, 32.61], [-3.04, 2.03, 32.61], [-1.2, 1.11, 30.74], [-3.98, 0.17, 30.67], [-2.05, 8.55, 28.68], [-3.03, 2.01, 28.86], [-1.65, 1.41, 26.5], [-4.1, 0.13, 27.0]], "largest_force_eV_per_A": 0.125}, "notes_on_the_results": {"warnings": ["The Fermi level has reached r²SCAN's own conduction band, whose carriers hold it back, so the barriers are less sure. The edges are read just behind the relaxed atoms.", "A negative barrier's size isn't reliable, since the edges were corrected after the charge had settled, and the k-mesh misses the band's extremum. It means that there is little or no barrier, and that the other is about the gap.", "The joined cell has rearranged, moving an atom of O in MgSb₂O₆ by 2.4 Å, and another search could end elsewhere.", "The crystals have begun to react or mix, and the values include that. These atoms have lost at least half of their shortest bonds to their own crystal, and are bonded to the other: 1 O of MgSb₂O₆ (from Sb to Ti) and 4 O of MgSb₂O₆ (from Sb to Al)."]}, "run_times": ["structure search with the learned potential PET-MAD and D3 (204 atoms): 583 s on 16 vCPUs (AMD EPYC).", "r²SCAN+rVV10 potentials and edges of a bulk crystal in our DFT code (18 atoms): 7 s on 16 vCPUs (AMD EPYC).", "HSE06 band edges of a bulk crystal in our DFT code (18 atoms): 8 s on 16 vCPUs (AMD EPYC).", "r²SCAN+rVV10 relaxation of a slab in our DFT code, 3 runs (60 to 204 atoms): 40 to 1,540 s each on 16 vCPUs (AMD EPYC).", "r²SCAN+rVV10 single point of a slab in our DFT code, 3 runs (60 to 204 atoms): 34 to 356 s each on 16 vCPUs (AMD EPYC)."]}